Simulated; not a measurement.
{"property": "nucleation of a metal on a surface: a small cluster, flat against heaped", "metal": "Cu", "atoms": 3, "substrate": "monolayer WS₂", "series": ["Cu clusters on monolayer WS₂, by the number of atoms", "Clusters of 3 atoms on monolayer WS₂, by the metal", "Clusters of 3 Cu atoms, by the substrate"], "slab": "It's one free-standing layer. Its cell has 48 atoms.", "method": "Plane-wave PAW DFT, with a dipole correction, a 2×2 k-mesh and 0.03 eV of Gaussian smearing, from which the energies are extrapolated to none. r²SCAN+rVV10 (cutoff 450 eV) chose the structures. PBEsol (420 eV) and rev-vdW-DF2 (420 eV) relaxed those again wherever they give a value, with no wider search. Each of these has its own lattice constant. In the DFT code each final energy had a search for lower electronic states with collinear spins, which doesn't try every magnetic order. There is no spin–orbit, zero-point or thermal term, and no vibrations were calculated. The free atom is in each method's lowest state, which needn't be the real atom's.", "search": "The learned potentials PET-MAD-S v1.6.0 and PET-OMat-S v1.0.0 (with D3) and a third one relaxed 370 random, grown and altered starts, and any that split or came within 4.3 Å of its periodic image was dropped. r²SCAN+rVV10 at 450 eV on a 1×1 k-mesh shifted off Γ began to relax 15 of their low structures, and went on with 7, of which 2 had the full settings. A potential also chose some of the relaxations' steps, but every structure here ends on DFT's own forces (at most 0.06 eV/Å, or 0.08 in the other relaxed methods).", "definitions": "A cluster is heaped if an atom sits on top of others, or stands over 1.2 Å above one and clearly further from the slab, so an upright one counts. Any other is called flat, and can be tilted, puckered or even three-dimensional. Either may be a saddle. One under which a bond of the slab has parted counts apart, as reacted. Reactions, alloying and defects weren't searched for. But for their difference, the energies are of the lower of flat and heaped, and a positive binding is a gain.", "known_errors": "This method missed our own marks against measurements. In r²SCAN+rVV10, dimers' binding on metals had a median error of 47% (0.09 eV; always guessing the measured median gives 34%), too strong in 6 of 14, with the right sign in 10 of 11 changes over 0.1 eV. Lone atoms' binding, nearly all on metals, had a median error of 26% (0.53 eV; always guessing the measured median gives 15%), too strong in 21 of 26, with the right sign in 48 of 62 changes over 0.1 eV. Whether the flat cluster of six is the lower gave the observed wetting in 50 of 59 pairs, and wrongly said 'wets' in 9 and 'does not wet' in 0, while guessing that metals alone are wetted gets 50. No nitride, silica or passivated face was among these. A search of twice the effort from another seed, on 25 random pairs of this sort, ended over 0.1 eV lower for 8 of 129 structures and as much higher for 1 (by at most 1.2 eV, or 11% of that one's binding against free atoms). It found 6 forms that the first hadn't, and missed 3. With a denser mesh (and a metal one layer thicker) or a wider sheet, the binding per atom of 12 clusters of four against free atoms moved by at most 0.09 eV (2%). Heaped less flat moved by at most 0.11 eV (10% of its mean size), but for one case whose new search missed the lowest heap, by 2.0 eV.", "doubts": ["Some of these results are doubtful; see the notes after them."], "energies_eV": {"heaped less flat, for the whole cluster (positive if flat is lower)": {"r²SCAN+rVV10": -0.15, "PBEsol": -0.26, "rev-vdW-DF2": -0.16}, "binding per atom, against lone adatoms": {"r²SCAN+rVV10": 0.66, "PBEsol": 0.62, "rev-vdW-DF2": 0.71}, "binding of the last atom, against a lone adatom": {"r²SCAN+rVV10": 1.08, "PBEsol": 0.99, "rev-vdW-DF2": 1.0}, "energy per atom over the bulk metal": {"r²SCAN+rVV10": 2.03, "PBEsol": 1.94, "rev-vdW-DF2": 1.77}, "binding per atom, against free atoms": {"r²SCAN+rVV10": 2.1, "PBEsol": 2.14, "rev-vdW-DF2": 1.83}}, "agreement_on_the_sign": {"heaped less flat, for the whole cluster (positive if flat is lower)": "all 3 methods agree", "binding per atom, against lone adatoms": "all 3 methods agree"}, "structures_in_r²SCAN+rVV10": {"surface_cell_ang": [[12.68, 0.0], [6.34, 10.98]], "flat": {"shape": "planar", "raised_atoms": 0, "distances_between_neighbours_ang": [2.28, 2.31, 2.38], "each_atom's_nearest_in_the_slab_ang": ["S 2.20", "S 2.18", "S 2.21"], "heights_over_the_clean_slab's_highest_atom_but_H_ang": [2.15, 2.13, 2.16], "largest_move_of_a_slab_atom_but_H_ang": 0.04, "bader_charge_e": 0.51, "atoms'_Hirshfeld_moments_muB": [0.1, 0.1, 0.1], "moment_of_the_cell_muB": 1.0, "highest_filled_and_lowest_empty_level_on_the_mesh_from_the_vacuum_eV": [-3.86, -3.71], "binding_within_the_cluster_lifted_off_and_frozen_eV": 3.96, "binding_of_that_frozen_cluster_to_the_slab_eV": 2.21, "distance_to_its_periodic_image_ang": 10.3, "atoms_from_its_middle_ang": ["Cu -1.15 0.70 0.00", "Cu 1.13 0.66 -0.01", "Cu 0.02 -1.37 0.01"], "nearest_slab_atoms_ang": ["S 1.56 0.84 -2.14", "S -1.68 0.84 -2.13", "S -0.06 -1.95 -2.12"]}, "heaped": {"shape": "planar", "raised_atoms": 1, "distances_between_neighbours_ang": [2.29, 2.3, 2.47], "each_atom's_nearest_in_the_slab_ang": ["S 2.23", "S 3.88", "S 2.30, S 2.31, S 2.32"], "heights_over_the_clean_slab's_highest_atom_but_H_ang": [1.96, 3.52, 1.35], "largest_move_of_a_slab_atom_but_H_ang": 0.08, "bader_charge_e": 0.55, "atoms'_Hirshfeld_moments_muB": [0.1, 0.1, 0.1], "moment_of_the_cell_muB": 1.0, "highest_filled_and_lowest_empty_level_on_the_mesh_from_the_vacuum_eV": [-3.69, -3.55], "binding_within_the_cluster_lifted_off_and_frozen_eV": 3.95, "binding_of_that_frozen_cluster_to_the_slab_eV": 2.36, "distance_to_its_periodic_image_ang": 10.7, "atoms_from_its_middle_ang": ["Cu -0.03 1.36 -0.32", "Cu 0.00 -0.32 1.25", "Cu 0.03 -1.04 -0.93"], "nearest_slab_atoms_ang": ["S 0.02 2.52 -2.23", "S 1.68 -0.17 -2.27", "S -1.64 -0.17 -2.27", "S 0.02 -2.96 -2.22", "W 0.02 -1.11 -3.81"]}}, "lone_adatom": {"binding_against_the_free_atom_eV": {"r²SCAN+rVV10": 1.45, "PBEsol": 1.52, "rev-vdW-DF2": 1.12}, "in_r²SCAN+rVV10": {"each_atom's_nearest_in_the_slab_ang": ["S 2.25, S 2.25, S 2.25"], "heights_over_the_clean_slab's_highest_atom_but_H_ang": [1.28], "largest_move_of_a_slab_atom_but_H_ang": 0.07, "bader_charge_e": 0.36, "atoms'_Hirshfeld_moments_muB": [0.4], "moment_of_the_cell_muB": 1.0, "highest_filled_and_lowest_empty_level_on_the_mesh_from_the_vacuum_eV": [-4.29, -3.83]}}, "free_atom's_unpaired_electrons": {"r²SCAN+rVV10": 1.0, "PBEsol": 1.0, "rev-vdW-DF2": 1.0, "HSE06+D3(BJ)": 1.0}, "bulk_metal_cohesive_energy_eV": {"r²SCAN+rVV10": 4.14, "PBEsol": 4.08, "rev-vdW-DF2": 3.6}, "clean_slab_in_r²SCAN+rVV10": {"band_edges_from_the_vacuum_on_a_3x3_mesh_through_Gamma_eV": [-5.95, -3.98]}, "other_runs": "Those of the lone adatom, the clean slab and the other references are in this pair's record of two atoms, and each smaller cluster's in its own.", "notes_on_the_results": {"doubts": ["The program questioned the state or energy of the heaped cluster in r²SCAN+rVV10 (unconfirmed_state)."]}, "run_times": ["relaxations with a learned potential, and not DFT, 4 runs (51 atoms): 1 to 10 s each on one shared H100.", "search for a cluster's structures on the learned potential PET-MAD-S v1.6.0 (51 atoms): 157 s on 8 vCPUs (AMD EPYC).", "search for a cluster's structures on the learned potential PET-OMat-S v1.0.0 (51 atoms): 148 s on 8 vCPUs (AMD EPYC).", "r²SCAN+rVV10 points of a first look at a cluster, in the DFT code, 6 runs (51 atoms): 53 to 141 s each on 8 vCPUs (AMD EPYC, Intel Xeon).", "r²SCAN+rVV10 points of a first look at a cluster (first steps chosen on PET-MAD-S v1.6.0, corrected to them), in the DFT code, 7 runs (51 atoms): 63 to 234 s each on 8 vCPUs (AMD EPYC, Intel Xeon).", "r²SCAN+rVV10 points of a first look at a cluster (first steps chosen on PET-OMat-S v1.0.0, corrected to them), in the DFT code, 2 runs (51 atoms): 67 to 72 s each on 8 vCPUs (AMD EPYC).", "r²SCAN+rVV10 points that relax a cluster (first steps chosen on PET-MAD-S v1.6.0, corrected to them), in the DFT code, 3 runs (51 atoms): 43 to 101 s each on 8 vCPUs (AMD EPYC, Intel Xeon).", "r²SCAN+rVV10 points that relax a cluster, in the DFT code, 4 runs (51 atoms): 86 to 257 s each on 8 vCPUs (AMD EPYC, Intel Xeon).", "r²SCAN+rVV10 points that relax a cluster, with the search for lower states (first steps chosen on PET-MAD-S v1.6.0, corrected to them), in the DFT code, 2 runs (51 atoms): 307 to 893 s each on 16 vCPUs (AMD EPYC, Intel Xeon).", "PBEsol points that relax a cluster, with the search for lower states (first steps chosen on PET-MAD-S v1.6.0, corrected to them), in the DFT code, 2 runs (51 atoms): 144 to 221 s each on 16 vCPUs (AMD EPYC, Intel Xeon).", "rev-vdW-DF2 points that relax a cluster, with the search for lower states (first steps chosen on PET-MAD-S v1.6.0, corrected to them), in the DFT code, 2 runs (51 atoms): 282 to 304 s each on 16 vCPUs (Intel Xeon).", "r²SCAN+rVV10 single points of a cluster lifted off its slab, with the search for lower states, in the DFT code, 2 runs (3 atoms): 48 to 124 s each on 8 vCPUs (AMD EPYC, Intel Xeon)."]}